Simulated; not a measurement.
{"material": "C2/m Al₂O₃(100) on C2/m Ga₂O₃(100)", "family": "junctions of semiconductors and insulators", "design": {"substrate": "Ga2O3", "film": "Al2O3 C2/m", "fit": 1}, "method": "One abrupt interface between two stoichiometric slabs in vacuum, at 0 K, with the film strained to the substrate. Indices are on the axes of each space group's standard setting. Each crystal was relaxed beforehand in r²SCAN+rVV10 in VASP. The learned potential PET-MAD ranked its faces and endings, and with D3 chose the arrangement, and but for magnetic metals and some other magnets set the film's thinning and inner displacements and each slab's far face, which DFT holds as they are. r²SCAN+rVV10 in our DFT code (PAW, 480 eV, dipole correction) relaxed up to 6 Å on each side of the interface, and the same atoms of each slab alone, for up to three pairs of endings. The values are those of the pair with the highest work of separation less the cost of its two cuts, which is the potential's less what the bare slabs gain in DFT. Band edges are those of the unstrained bulk crystals in HSE06, plus any spin–orbit shift from r²SCAN in VASP, lined up by the atoms' potentials in each slab's middle, and followed to the interface along any field there.", "check_against_measurements": {"summary": "The valence offsets were compared with published measurements on 103 pairs, whatever face was measured, and the conduction offsets on 40, many of them derived from measured gaps. They were 0.91 and 0.93 eV off (root mean square). Half of the valence offsets were within 0.38 eV, but 19 missed by over 1 eV, and the worst by 3.9 eV. Sorted afterwards, those with a face that is said to be made neutral by a partly filled plane, or with a warning of a field, did no better than predicting no change, and those with a gap of over 6 eV were about 1.2 eV off. The work and the dipole are unchecked. About a fifth of the library was added after this comparison: most of its magnets, ordered alloys and semimetals, every crystal of over 24 atoms, and those with Pr, Nd or a noble gas.", "properties": {"valence offset": {"bar": "missed, with a mean error in a change of 0.92 eV, against a bar of 0.35 and 1.76 for predicting no change", "least_change_taken_as_resolved": "0.95 eV"}, "conduction offset": {"bar": "missed, with a mean error in a change of 0.70 eV, against a bar of 0.35 and 1.42 for predicting no change", "least_change_taken_as_resolved": "0.95 eV"}}}, "known_limit": "Our DFT code often warns that a k-mesh, which is shifted off Γ, lacks the crystal's symmetry. For 107 bulk crystals with that warning, the HSE06 gaps were within 0.1 eV of VASP's. Its effect on the slabs is untested.", "warnings": ["Nothing tests how far the two crystals would react in time, or whether this interface could be grown. Other faces, endings or oxygen contents can give very different values."], "substrate": {"formula": "Ga2O3", "space_group": "C2/m", "lattice_lengths_A": [12.235, 3.04, 5.807], "face": "(100)", "cells_in_the_ending": 1, "outer_planes_before_relaxing": "GaO₂, Ga at 1.0 Å, O₂ at 2.1 Å", "on_the_relaxed_bare_face": "each element's outermost atom lies at a depth of 0.0 Å for O and 0.3 Å for Ga", "hse06_gap_eV": 4.17, "r2scan_rvv10_gap_without_spin_orbit_coupling_eV": 2.97, "spin_orbit_coupling_included": true, "bare_ionisation_energy_eV": 8.14, "bare_electron_affinity_eV": 3.97}, "film": {"formula": "Al2O3", "space_group": "C2/m", "lattice_lengths_A": [11.754, 2.903, 5.61], "face": "(100)", "cells_in_the_ending": 1, "outer_planes_before_relaxing": "AlO₂, Al at 0.9 Å, O₂ at 2.0 Å", "on_the_relaxed_bare_face": "each element's outermost atom lies at a depth of 0.0 Å for O and 0.2 Å for Al", "note": "The lattice lengths are the unstrained crystal's, and the bare levels the strained film's.", "hse06_gap_eV": 6.64, "r2scan_rvv10_gap_without_spin_orbit_coupling_eV": 5.57, "spin_orbit_coupling_included": false, "bare_ionisation_energy_eV": 7.81, "bare_electron_affinity_eV": 1.17}, "fit": "1 cell of Al₂O₃(100) on 1 of Ga₂O₃(100), with [010] along [010], in 17.7 Å² and 80 atoms; the film is strained by +4.7% and +3.5% in the plane and −3.8% along its normal", "values": {"valence_offset_eV": 0.48, "conduction_offset_eV": 2.95, "work_of_separation_J_per_m2": 2.05, "shortest_distance_across_A": 1.92, "interface_dipole_eV": 0.16, "alignment": "staggered (type II), with the lower conduction edge in Ga₂O₃ and the higher valence edge in Al₂O₃"}, "standard_errors": {}, "definitions": {"valence_offset_eV": "The film's valence edge less the substrate's.", "conduction_offset_eV": "The film's conduction edge less the substrate's.", "work_of_separation_J_per_m2": "The energy to part the interface into two relaxed slabs, with the film still strained.", "shortest_distance_across_A": "The shortest distance between an atom of the substrate and one of the film.", "interface_dipole_eV": "How far joining raises the film's levels against the substrate's, from where a common vacuum level puts them."}, "search": ["the learned potential PET-MAD, with D3's dispersion, relaxed 32 placings, and has a work of separation of 1.98 J/m² for this one", "Ga₂O₃ ends, before relaxing and in one cell of its face, in GaO₂, Ga at 1.0 Å, O₂ at 2.1 Å", "Al₂O₃ ends, before relaxing and in one cell of its face, in AlO₂, Al at 0.9 Å, O₂ at 2.0 Å"], "other_endings": [], "bonding": "shortest distance across 1.92 Å (Al–O, the film's atom first); contacts within 1.17 times their covalent radii and 0.7 Å of both atoms' shortest: Al–O 5.7 per nm² at 1.92 Å, O–Ga 5.7 per nm² at 1.97 Å", "structure": {"cell_A": [[3.04, 0.0, 0.0], [0.0, 5.807, 0.0], [0.0, 0.0, 57.6]], "symbols": "O O Ga Ga O O Ga Ga O O O O Ga Ga O O Ga Ga O O O O Ga Ga O O Ga Ga O O O O Ga Ga O O Ga Ga O O O O Al Al O O Al Al O O O O Al Al O O Al Al O O O O Al Al O O Al Al O O O O Al Al O O Al Al O O", "substrate_atoms": 40, "positions_from_the_learned_potential_A": [[1.52, 1.22, 6.89], [1.52, 4.52, 6.91], [3.04, 5.78, 7.17], [1.52, 2.87, 7.77], [3.04, 2.85, 8.83], [3.04, 5.8, 9.06], [1.52, 5.77, 10.07], [3.04, 2.96, 10.78], [1.52, 4.15, 10.91], [1.52, 1.57, 10.98], [0.0, 2.75, 12.8], [3.04, 0.14, 12.89], [1.52, 1.35, 12.97], [0.0, 4.34, 13.78], [1.52, 4.3, 14.82], [1.52, 1.48, 14.9], [0.0, 1.44, 15.94], [1.52, 4.43, 16.75], [0.0, 5.64, 16.83], [0.0, 3.03, 16.91], [1.52, 4.21, 18.74], [1.52, 1.6, 18.83], [0.0, 2.81, 18.91], [1.52, 5.8, 19.72], [0.0, 5.76, 20.76], [0.0, 2.94, 20.84], [1.52, 2.9, 21.88], [3.04, 0.08, 22.69], [1.52, 1.29, 22.77], [1.52, 4.49, 22.86], [0.0, 5.66, 24.69], [0.0, 3.06, 24.74], [1.52, 4.26, 24.84], [0.0, 1.46, 25.63], [1.52, 1.46, 26.67], [1.52, 4.35, 26.77], [0.0, 4.36, 27.8], [1.52, 1.37, 28.59], [0.0, 2.77, 28.78], [0.0, 0.15, 28.71], [0.0, 2.51, 50.71], [0.0, 0.04, 50.69], [1.52, 1.28, 50.46], [0.0, 4.17, 49.96], [1.52, 4.16, 49.01], [1.52, 1.3, 48.66], [0.0, 1.26, 47.77], [1.52, 4.27, 47.15], [0.0, 5.44, 47.07], [0.0, 2.88, 46.96], [1.52, 4.11, 45.26], [1.52, 1.52, 45.13], [3.04, 2.7, 45.1], [1.52, 5.7, 44.39], [0.0, 5.64, 43.48], [3.04, 2.84, 43.26], [1.52, 2.77, 42.35], [0.0, 5.77, 41.65], [1.52, 1.15, 41.61], [1.52, 4.37, 41.49], [0.0, 5.59, 39.77], [0.0, 3.0, 39.64], [1.52, 4.18, 39.61], [0.0, 1.37, 38.91], [1.52, 1.31, 37.99], [1.52, 4.31, 37.78], [3.04, 4.25, 36.87], [1.52, 1.44, 36.16], [0.0, 2.62, 36.13], [3.04, 0.03, 36.0], [1.52, 1.27, 34.29], [1.52, 4.49, 34.18], [0.0, 5.67, 34.12], [1.52, 2.87, 33.43], [0.0, 2.82, 32.53], [0.0, 5.81, 32.29], [1.52, 5.76, 31.37], [0.0, 2.97, 30.69], [1.52, 4.13, 30.65], [1.52, 1.57, 30.55]], "relaxed_positions_A": [[1.52, 1.22, 6.89], [1.52, 4.52, 6.91], [3.04, 5.78, 7.17], [1.52, 2.87, 7.77], [3.04, 2.85, 8.83], [3.04, 5.8, 9.06], [1.52, 5.77, 10.07], [3.04, 2.96, 10.78], [1.52, 4.15, 10.91], [1.52, 1.57, 10.98], [0.0, 2.75, 12.8], [3.04, 0.14, 12.89], [1.52, 1.35, 12.97], [0.0, 4.34, 13.78], [1.52, 4.3, 14.82], [1.52, 1.48, 14.9], [0.0, 1.44, 15.94], [1.52, 4.43, 16.75], [0.0, 5.64, 16.83], [0.0, 3.03, 16.91], [1.52, 4.21, 18.74], [1.52, 1.6, 18.83], [0.0, 2.81, 18.91], [1.52, 5.8, 19.72], [0.0, 5.76, 20.76], [0.0, 2.94, 20.84], [1.52, 2.9, 21.88], [3.04, 0.08, 22.69], [1.52, 1.29, 22.77], [1.52, 4.49, 22.86], [-0.0, 5.66, 24.69], [-0.0, 3.05, 24.74], [1.52, 4.26, 24.84], [-0.0, 1.46, 25.64], [1.52, 1.45, 26.67], [1.52, 4.35, 26.77], [0.0, 4.36, 27.8], [1.52, 1.37, 28.59], [0.0, 2.77, 28.77], [0.0, 0.15, 28.69], [0.0, 2.51, 50.71], [0.0, 0.04, 50.69], [1.52, 1.28, 50.46], [0.0, 4.18, 49.96], [1.52, 4.16, 49.01], [1.52, 1.3, 48.66], [0.0, 1.27, 47.77], [1.52, 4.28, 47.15], [0.0, 5.45, 47.07], [0.0, 2.88, 46.96], [1.52, 4.12, 45.26], [1.52, 1.53, 45.13], [3.04, 2.71, 45.1], [1.52, 5.71, 44.39], [0.0, 5.65, 43.48], [3.04, 2.84, 43.26], [1.52, 2.78, 42.35], [0.0, 5.78, 41.65], [1.52, 1.15, 41.61], [1.52, 4.37, 41.49], [0.0, 5.59, 39.77], [0.0, 3.0, 39.64], [1.52, 4.19, 39.61], [0.0, 1.38, 38.91], [1.52, 1.32, 37.99], [1.52, 4.32, 37.78], [3.04, 4.25, 36.87], [1.52, 1.45, 36.16], [0.0, 2.63, 36.13], [3.04, 0.04, 36.0], [1.52, 1.27, 34.29], [1.52, 4.49, 34.17], [0.0, 5.67, 34.13], [1.52, 2.87, 33.44], [0.0, 2.83, 32.52], [0.0, 5.81, 32.29], [1.52, 5.76, 31.37], [0.0, 2.97, 30.69], [1.52, 4.14, 30.64], [1.52, 1.58, 30.55]], "largest_force_eV_per_A": 0.07}, "run_times": ["structure search with the learned potential PET-MAD and D3 (80 atoms): 155 s on 16 vCPUs (AMD EPYC).", "r²SCAN+rVV10 potentials and edges of a bulk crystal in our DFT code, 2 runs (10 atoms): 5 to 6 s each on 16 vCPUs (AMD EPYC, Intel Xeon).", "HSE06 band edges of a bulk crystal in our DFT code, 2 runs (10 atoms): 10 to 27 s each on 16 vCPUs (AMD EPYC, Intel Xeon).", "r²SCAN+rVV10 relaxation of a slab in our DFT code, 3 runs (40 to 80 atoms): 40 to 104 s each on 16 vCPUs (AMD EPYC).", "r²SCAN+rVV10 single point of a slab in our DFT code, 3 runs (40 to 80 atoms): 10 to 40 s each on 16 vCPUs (AMD EPYC)."]}